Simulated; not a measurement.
{"series": "Pairs of S on a site of O with a defect on a site of O in monoclinic HfO2, at the charge +2", "what_changes": "the partner", "about": "These values are gathered from the members' own records, and the series may have further members that aren't given here. A pair of members is compared in the methods that have both. The methods disagree on it if two put it in opposite orders, each by more than any stated margin, and it's otherwise too close to tell if one is within that margin. Signs are counted likewise. A percentage is null where the mean size is within the margin. Agreement between methods doesn't show that they're right.", "quantities": [{"quantity": "the relaxation volume with the Fermi level tied to the conduction band's edge, in Å³", "methods_and_checks": ["Plane-wave PAW DFT, from supercells' stresses, with each method on its own lattice. Against measurements, and as a share of their mean size, HSE06 missed the volumes of 12 dopants in Si, Ge, GaAs and diamond by 20% on average, the pressure shifts of 16 levels in Si, Ge, GaAs and InP by 19%, and the traceless dipoles of 6 defects in Si and diamond by 26%, with every clear sign right. Most of those levels' shifts are largely the band's own. No other host was checked, and so no oxide or nitride."], "members": [{"member": "S on a site of O", "HSE06": 9.3, "DD-r²SCAN": 8.6, "r²SCAN": 8.9}, {"member": "a vacancy of O", "HSE06": 8.3, "DD-r²SCAN": 10.8, "r²SCAN": 10.3}], "agreement": {"margin": 0.7, "all methods": {"on_each_member's_sign": {"agree": 2, "disagree": 0}, "on_each_pair's_order": {"agree": 0, "disagree": 1}}, "DD-r²SCAN against HSE06": {"on_each_member's_sign": {"agree": 2, "disagree": 0}, "on_each_pair's_order": {"agree": 0, "disagree": 1}, "mean_difference": 0.9, "mean_absolute_difference_as_percent_of_the_mean_size": 18.2, "mean_absolute_difference_in_changes_between_members_as_percent_of_their_mean_size": 320.0}, "r²SCAN against HSE06": {"on_each_member's_sign": {"agree": 2, "disagree": 0}, "on_each_pair's_order": {"agree": 0, "disagree": 1}, "mean_difference": 0.8, "mean_absolute_difference_as_percent_of_the_mean_size": 13.6, "mean_absolute_difference_in_changes_between_members_as_percent_of_their_mean_size": 240.0}}}]}